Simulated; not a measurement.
{"series": "Pairs of P on a site of C with a defect between the sites in 4H-SiC, at the charge +2", "what_changes": "the partner", "about": "These values are gathered from the members' own records, and the series may have further members that aren't given here. A pair of members is compared in the methods that have both. The methods disagree on it if two put it in opposite orders, each by more than any stated margin, and it's otherwise too close to tell if one is within that margin. Signs are counted likewise. A percentage is null where the mean size is within the margin. Agreement between methods doesn't show that they're right.", "quantities": [{"quantity": "the relaxation volume with the Fermi level tied to the conduction band's edge, in Å³", "methods_and_checks": ["Plane-wave PAW DFT, from supercells' stresses, with each method on its own lattice. Against measurements, and as a share of their mean size, HSE06 missed the volumes of 12 dopants in Si, Ge, GaAs and diamond by 20% on average, the pressure shifts of 16 levels in Si, Ge, GaAs and InP by 19%, and the traceless dipoles of 6 defects in Si and diamond by 26%, with every clear sign right. Most of those levels' shifts are largely the band's own. No other host was checked, and so no oxide or nitride."], "members": [{"member": "an interstitial H", "note": "In the search this pair lay above its separated parts at every Fermi level, so it isn't bound, and would last only while they can't move.", "HSE06": 15.1, "DD-r²SCAN": 16.2, "r²SCAN": 17.1}, {"member": "an interstitial N", "note": "At the charge +2 the two parts aren't bonded to each other, but lie on opposite sides of one Si. At the charge +1 the two parts aren't bonded to each other, but lie on opposite sides of one Si. At the charge 0 the two parts aren't bonded to each other, but lie on opposite sides of one Si.", "HSE06": 21.7, "DD-r²SCAN": 21.9, "r²SCAN": 22.1}], "agreement": {"margin": 0.7, "all methods": {"on_each_member's_sign": {"agree": 2, "disagree": 0}, "on_each_pair's_order": {"agree": 1, "disagree": 0}}, "DD-r²SCAN against HSE06": {"on_each_member's_sign": {"agree": 2, "disagree": 0}, "on_each_pair's_order": {"agree": 1, "disagree": 0}, "mean_difference": 0.65, "mean_absolute_difference_as_percent_of_the_mean_size": 3.5, "mean_absolute_difference_in_changes_between_members_as_percent_of_their_mean_size": 13.6}, "r²SCAN against HSE06": {"on_each_member's_sign": {"agree": 2, "disagree": 0}, "on_each_pair's_order": {"agree": 1, "disagree": 0}, "mean_difference": 1.2, "mean_absolute_difference_as_percent_of_the_mean_size": 6.5, "mean_absolute_difference_in_changes_between_members_as_percent_of_their_mean_size": 24.2}}}]}